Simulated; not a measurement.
{"formula": "HfNi6Sn", "space_group": "P4/mmm", "property": "Bader charges", "method": {"name": "r²SCAN, with Bader's analysis of the density", "program": "our DFT code", "known_error": "In our tests on over 100 crystals, our DFT code's and VASP's mean charges of an element differed by 0.01 e in the median, and by about 0.3 e at most, in perchlorates, where our DFT code's match a calculation with all the electrons."}, "notes": ["Sites are numbered by element in the order of the structure's list, and are given only where an element's atoms differ by 0.05 e or more.", "A Bader charge is not an oxidation state: in a salt it's usually smaller, and in an alloy it also counts how the atoms share the space.", "Our own script averages the atoms' charges, and gives any maximum of the density on a bond between two like atoms of a non-metal or metalloid to those atoms.", "Electrons between the atoms, as in an electride, count as an atom's unless the density has a maximum there.", "The values leave out spin–orbit coupling."], "values": {"mean_charges_e": {"Hf": 1.6, "Ni": -0.36, "Sn": 0.56}, "charges_of_unlike_sites_e": {"Ni1": -0.49, "Ni2": -0.21, "Ni3": -0.36}, "mean_basin_volumes_Å3": {"Hf": 11.9, "Ni": 12.3, "Sn": 14.8}}, "structure": {"cell": {"a": 3.698, "c": 7.349}, "sites": [["Hf", "1a", 0, 0, 0], ["Ni", "1c", 0.5, 0.5, 0], ["Ni", "1d", 0.5, 0.5, 0.5], ["Ni", "4i", 0, 0.5, 0.2498], ["Sn", "1b", 0, 0, 0.5]], "relaxed_in": "r²SCAN", "starting_structure": "a guess, made by putting other elements into another crystal's structure, and relaxing or resizing it with learned potentials"}, "ground_state": {"method": "r²SCAN", "program": "our DFT code", "energy_above_hull_meV_per_atom": 8, "magnetic_order": "none"}, "run_times": {"this_property": ["Our DFT code, r²SCAN single point with Bader charges (8 atoms, 968 k-points): 28 s on 4 vCPUs (AMD EPYC)."]}}